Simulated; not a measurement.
{"property": "how strain changes a point defect's energies", "host": "α-quartz", "formula": "SiO2", "defect": "Al on a site of Si paired with Zr on a site of Si", "symbol": "Al_Si–Zr_Si", "method": "Plane-wave PAW DFT, in a supercell of 144 sites with one k-point away from Γ, Gaussian smearing of 0.01 eV and no symmetry, at 0 K and without vibrations, dispersion or spin–orbit coupling. Each charge starts from its own lowest site, structure and spin, which a search of many sites, rebonded shapes and random moves had found in r²SCAN and HSE06, without strain and with an older build. HSE06 relaxed the atoms to 0.005 eV/Å without strain, and to 0.01 at each strain of the series. DD-r²SCAN and r²SCAN each moved the atoms again, without strain. Each method has its own lattice and elastic constants, and its cutoff's middle is 510 eV in HSE06, 570 eV in DD-r²SCAN and 570 eV in r²SCAN. DD-r²SCAN is a dielectric-dependent global hybrid on r²SCAN, whose 41.7% of exact exchange is the inverse of r²SCAN's optical permittivity. G₀W₀ gives only the slope of the host's gap, on r²SCAN's orbitals and lattice and among 4×4×2 k-points, and warned that its gap or screening isn't converged. Each relaxed cell was searched for lower electronic states, with an open shell's net spin held. A strained one starts from the unstrained structure and magnetic order, so another form may come lower under strain. Dipoles come from the stress less the perfect supercell's, averaged over the defect's own symmetry. Charged formation energies have Kumagai and Oba's correction, with r²SCAN's static permittivity and its slope in the strain. Their dipoles take the band edge's own slope, in place of the program's estimated offset.", "known_error": "Against measurements, and as a share of their mean size, HSE06 missed the volumes of 12 dopants in Si, Ge, GaAs and diamond by 20% on average, the pressure shifts of 16 levels in Si, Ge, GaAs and InP by 19%, and the traceless dipoles of 6 defects in Si and diamond by 26%, with every clear sign right. Most of those levels' shifts are largely the band's own. No other host was checked, and so no oxide or nitride.", "definitions": "Strain and stress are positive in tension. The conventional cell's a lies along x and its b in the plane of x and y, and tensors are listed as xx, yy, zz, yz, xz and xy. The elastic dipole is minus the formation energy's slope in the strain, with the atoms' chemical potentials fixed. The relaxation volume is that energy's slope in the pressure, where 1 Å³ is 6.24 meV/GPa. It's the crystal's change of volume at a fixed number of sites. An atom's listed neighbours are only its nearest, and may leave out bonds that are over about a tenth longer. A charged defect's values depend on where its electrons go, and have the Fermi level tied to the valence band's top unless they name the conduction band. Where a strain splits either edge, dipoles and slopes take its mean, while the series takes the highest valence state and the lowest conduction one. Under biaxial strain the crystal is a film on the named plane with a free face, and under uniaxial stress a bar along the named direction with free sides, both by linear elasticity. Slopes are for the printed orientation under each equivalent plane or direction. The series takes at each sign the one that lowers the energy most, as if the defect could turn. Each charge is oriented and turned by itself, so the difference of two charges' printed slopes needn't be a level's. The values hold only for the printed form and its copies under the host's symmetry. Any form on an unlike site or along an unlike bond wasn't strained, though it can lie close in energy and have slopes of the other sign.", "notes": ["In this host relaxation volumes, and the slopes that follow from them, can depend on the supercell's size. In r²SCAN a larger supercell changed 5 of 14 tested states' relaxation volumes in this host by 12 to 26%.", "A charged state's volume from the pressure series' energies is rough in this host. A level that involves a strongly relaxed state can depend on the cell. ", "At the charge -1: In the search this pair lay above its separated parts at every Fermi level, so it isn't bound, and would last only while they can't move.", "By the search it can also take the charge +1, at which it wasn't strained.", "All the methods share a supercell and k-point that needn't have the host's symmetry. Where an unpaired electron has nearly equal orbitals to choose from, that can pick one or turn the dipole."], "host_crystal": {"space_group": "P3_221", "a_b_c_Å": {"HSE06": [4.982, 4.982, 5.467], "DD-r²SCAN": [4.904, 4.904, 5.392], "r²SCAN": [4.919, 4.919, 5.416]}, "volume_per_atom_Å3": {"HSE06": 13.06, "DD-r²SCAN": 12.48, "r²SCAN": 12.61}, "bulk_modulus_GPa": {"HSE06": 32, "DD-r²SCAN": 36, "r²SCAN": 38}, "elastic_constants_in_HSE06_GPa": {"C11": 87, "C12": -3, "C13": 7, "C14": 20, "C24": -20, "C33": 94, "C44": 55, "C56": 20, "C66": 45}, "band_gap_eV": {"HSE06": 7.7, "DD-r²SCAN": 10.63, "r²SCAN": 6.61}, "gap_under_pressure_meV_per_GPa": {"HSE06": 105.0, "DD-r²SCAN": 129.0, "r²SCAN": 93.1, "G₀W₀": 77.2}, "dipole_to_add_per_unit_charge_for_the_conduction_band_in_HSE06_eV": [3.5, 3.5, 3.0, 0.0, 0.0, 0.0]}, "states": [{"charge": 0, "net_spin_μB": 1, "structure_in_HSE06": {"point_group_within_0.04_Å": "1", "in_words": "One Zr has 4 O at 1.90 to 2.05 Å, and lies 0.30 Å from a site of Si, which in the perfect crystal has 4 neighbours at a mean 1.61 Å. One Al has 4 O at 1.69 to 1.81 Å, and lies 0.49 Å from a site of Si, which in the perfect crystal has 4 neighbours at a mean 1.61 Å. One O lies between the sites, with 1 Al at 1.81 Å and 1 Zr at 2.05 Å. A site of O, which in the perfect crystal has 2 neighbours at a mean 1.61 Å, is empty, with 1 Zr at 1.39 Å and 1 Al at 2.09 Å from its middle. The host's other largest moves are O by 0.45 Å, O by 0.38 Å and O by 0.33 Å. The largest moments, in μB, are 0.71 on O and 0.17 on O.", "nearest_atoms_Å": ["Zr 0.70 -1.32 -0.77", "O -0.63 0.05 -0.03", "Al -0.14 1.36 1.12", "O -0.63 2.72 0.23", "O -1.12 0.62 2.32", "O 1.51 1.15 1.48", "O -0.23 -2.73 -1.65", "O 1.81 -0.51 -2.09", "O 1.88 -2.11 0.51"]}, "Bader_charges_and_volumes_in_HSE06": "Zr +2.70 e and 12.4 Å³; Al +2.58 e and 3.5 Å³; O -0.93 e and 17.0 Å³; the perfect host's O -1.68 e and 18.2 Å³; the perfect host's Si +3.35 e and 2.7 Å³", "elastic_dipole_eV": {"HSE06": [1.4, 10.6, 3.5, -1.7, 0.8, -0.8], "DD-r²SCAN": [1.6, 11.1, 4.6, -2.2, -0.8, -2.1], "r²SCAN": [2.2, 10.6, 4.1, -1.4, 1.6, -0.7]}, "relaxation_volume_Å3": {"HSE06": 26.5, "DD-r²SCAN": 26.2, "r²SCAN": 24.4}, "slopes_of_the_formation_energy": {"meV_per_%_of_biaxial_strain": {"(0 0 1)": {"HSE06": -115, "DD-r²SCAN": -120, "r²SCAN": -119}}, "meV_per_%_of_strain_under_uniaxial_stress": {"[1 0 0]": {"HSE06": -13, "DD-r²SCAN": -6, "r²SCAN": -6}, "[1 1 0]": {"HSE06": -66, "DD-r²SCAN": -56, "r²SCAN": -60}, "[0 1 0]": {"HSE06": -86, "DD-r²SCAN": -92, "r²SCAN": -83}}}}, {"charge": -1, "net_spin_μB": 0, "structure_in_HSE06": {"point_group_within_0.1_Å": "1", "in_words": "One Zr has 4 O at 1.86 to 1.96 Å, and lies 0.24 Å from a site of Si, which in the perfect crystal has 4 neighbours at a mean 1.61 Å. One Al has 4 O at 1.73 Å, and lies 0.32 Å from a site of Si, which in the perfect crystal has 4 neighbours at a mean 1.61 Å. The host's other largest moves are O by 0.50 Å, O by 0.50 Å, O by 0.45 Å and O by 0.40 Å.", "nearest_atoms_Å": ["Zr 0.41 -1.28 -0.96", "Al -0.47 1.24 0.96", "O -1.00 2.73 0.27", "O -1.43 0.71 2.29", "O -0.68 0.08 -0.31", "O 1.19 1.25 1.45", "O -0.70 -2.69 -1.71", "O 1.60 -0.58 -2.35", "O 1.58 -2.04 0.42"]}, "Bader_charges_and_volumes_in_HSE06": "Zr +2.67 e and 12.3 Å³; Al +2.59 e and 3.4 Å³", "elastic_dipole_eV": {"HSE06": [2.2, 11.1, 5.4, -0.8, 0.4, -0.5], "DD-r²SCAN": [2.6, 12.0, 6.0, -0.9, 0.3, -0.7], "r²SCAN": [3.1, 11.6, 6.3, -0.8, 0.5, -0.5]}, "relaxation_volume_Å3": {"HSE06": 31.6, "DD-r²SCAN": 30.9, "r²SCAN": 29.7}, "relaxation_volume_with_the_Fermi_level_at_the_conduction_band_Å3": {"HSE06": 14.7, "DD-r²SCAN": 10.2, "r²SCAN": 14.8}, "slopes_of_the_formation_energy": {"meV_per_%_of_biaxial_strain": {"(0 0 1)": {"HSE06": -125, "DD-r²SCAN": -137, "r²SCAN": -133}}, "meV_per_%_of_strain_under_uniaxial_stress": {"[1 0 0]": {"HSE06": -17, "DD-r²SCAN": -8, "r²SCAN": -8}, "[1 1 0]": {"HSE06": -75, "DD-r²SCAN": -76, "r²SCAN": -72}, "[0 1 0]": {"HSE06": -87, "DD-r²SCAN": -92, "r²SCAN": -86}}}}], "levels": [{"transition": "(0/-1)", "above_the_valence_band_eV": {"HSE06": 1.57, "DD-r²SCAN": 3.39, "r²SCAN": 0.94}, "growth_of_its_distance_from_the_valence_band_meV_per_GPa": {"HSE06": 31, "DD-r²SCAN": 29, "r²SCAN": 33}, "growth_of_its_distance_from_the_conduction_band_meV_per_GPa": {"HSE06": 74, "DD-r²SCAN": 100, "r²SCAN": 60}}], "agreement_of_the_methods": "Each of the defect's volumes and slopes has 3 methods. Of the 13 that aren't close to zero, they agree on every sign, and their range is a median 10% of the largest size. They agree on the order of the charges' volumes.", "series_in_HSE06": {"hydrostatic_pressure": {"volume_change_%": [-1.5, 0.0, 1.5], "pressure_GPa": [0.52, 0.0, -0.45], "band_gap_eV": [7.754, 7.702, 7.649], "charge_0": {"change_in_formation_energy_meV": [79, 0, -78], "mean_distance_from_Zr_to_its_4_nearest_O_Å": [1.941, 1.942, 1.943], "mean_distance_from_Al_to_its_4_nearest_O_Å": [1.731, 1.732, 1.732]}, "charge_-1": {"change_in_formation_energy_meV": [97, 0, -95], "mean_distance_from_Zr_to_its_4_nearest_O_Å": [1.93, 1.931, 1.931], "mean_distance_from_Al_to_its_4_nearest_O_Å": [1.728, 1.729, 1.729]}, "(0/-1)_above_the_valence_band_eV": [1.588, 1.57, 1.553]}, "biaxial_strain_on_(0 0 1)": {"strain_%": [-2.0, -1.0, 0.0, 1.0, 2.0], "stress_GPa": [-1.82, -0.88, 0.0, 0.78, 1.53], "volume_change_per_unit_strain": 1.85, "band_gap_eV": [7.834, 7.768, 7.702, 7.633, 7.55], "rise_of_the_valence_top_beyond_its_mean_slope_meV": [-1, -1, 0, 4, 21], "charge_0": {"change_in_formation_energy_meV": [225, 114, 0, -114, -226], "mean_distance_from_Zr_to_its_4_nearest_O_Å": [1.942, 1.942, 1.942, 1.943, 1.944], "mean_distance_from_Al_to_its_4_nearest_O_Å": [1.73, 1.731, 1.732, 1.733, 1.734]}, "charge_-1": {"change_in_formation_energy_meV": [258, 128, 0, -126, -255], "mean_distance_from_Zr_to_its_4_nearest_O_Å": [1.93, 1.93, 1.931, 1.931, 1.932], "mean_distance_from_Al_to_its_4_nearest_O_Å": [1.727, 1.728, 1.729, 1.73, 1.73]}, "(0/-1)_above_the_valence_band_eV": [1.603, 1.584, 1.57, 1.558, 1.541]}, "uniaxial_stress_along_[1 0 0]_unless_another_is_named": {"strain_%": [-1.0, 0.0, 1.0], "stress_GPa": [-0.8, 0.0, 0.8], "volume_change_per_unit_strain": 0.89, "band_gap_eV": [7.733, 7.702, 7.657], "rise_of_the_valence_top_beyond_its_mean_slope_meV": [0, 0, 13], "charge_0": {"direction": ["[1 0 0]", null, "[0 1 0]"], "change_in_formation_energy_meV": [13, 0, -88], "mean_distance_from_Zr_to_its_4_nearest_O_Å": [1.943, 1.942, 1.943], "mean_distance_from_Al_to_its_4_nearest_O_Å": [1.731, 1.732, 1.733]}, "charge_-1": {"direction": ["[1 0 0]", null, "[0 1 0]"], "change_in_formation_energy_meV": [16, 0, -102], "mean_distance_from_Zr_to_its_4_nearest_O_Å": [1.931, 1.931, 1.931], "mean_distance_from_Al_to_its_4_nearest_O_Å": [1.728, 1.729, 1.73]}, "(0/-1)_above_the_valence_band_eV": [1.574, 1.57, 1.556]}}, "run_times": ["HSE06 relaxation and search for lower states of the perfect supercell, in the DFT code (144 atoms): 24 s on one H200.", "HSE06 relaxation and search for lower states, in the DFT code, 2 runs (144 atoms): 26 to 35 s each on one H100.", "HSE06 relaxations and searches for lower states under strain of the perfect supercell, in the DFT code (144 atoms): 37 s on one H100.", "HSE06 relaxations and searches for lower states under strain of the perfect supercell, in the DFT code, 3 runs (144 atoms): 38 to 68 s each on one H200.", "HSE06 relaxations and searches for lower states under strain, in the DFT code, 2 runs (144 atoms): 140 to 194 s each on one H100.", "DD-r²SCAN relaxation and search for lower states of the perfect supercell, in the DFT code (144 atoms): 47 s on one H200.", "DD-r²SCAN relaxation and search for lower states, in the DFT code, 2 runs (144 atoms): 41 to 59 s each on one H100.", "r²SCAN relaxation and search for lower states of the perfect supercell, in the DFT code (144 atoms): 97 s on 8 vCPUs (AMD EPYC).", "r²SCAN relaxation and search for lower states, in the DFT code, 2 runs (144 atoms): 267 to 336 s each on 8 vCPUs (AMD EPYC 9755)."]}